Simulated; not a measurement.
{"property": "segregation of a dopant, solute or vacancy to a planar fault", "host": "Mo", "host_structure": "bcc", "fault": "top of the slip by 1/2[1 -1 1] on (1 1 0)", "guest": "Re on a site of Mo", "series": ["Guests on sites of Mo at the top of the slip by 1/2[1 -1 1] on (1 1 0) in bcc Mo"], "definition": "A segregation energy is that of the cell with the guest at a site, less that with it at the reference, 10.1 Å from the fault's middle. A negative one means that the fault binds the guest. The crystal has slipped by 0.50 of the vector, where its energy is highest, so a negative one lowers the barrier to slip.", "method": "r²SCAN, with plane waves and PAW, in a fixed periodic cell of 120 sites, in which the faults lie 22 Å apart and the guest 8.9 Å from its images. The learned potential PET-MAD, which knows no charge, relaxed 15 starts, with the guest or its neighbours pushed off each site. r²SCAN relaxed every atom, from each ideal site, keeping each start's symmetry, with each atomic plane's centre held sideways. The plane waves faded out smoothly about a cutoff of 450 eV, with Gaussian smearing of 0.2 eV, and energies are taken to zero width. It was relaxed on 4×3×1 k-points, and its energy is on 7×6×2 (generalised). The DFT code's search for lower electronic states ran on each final structure, on the coarser mesh, and included magnetic ones. PBEsol and RPBE repeated the main sites as single points on r²SCAN's structures, at 330 and 330 eV. The structures were scaled by 0.993 for PBEsol and 1.008 for RPBE, which brings the pure host to that functional's own volume. There is no spin–orbit coupling, and no vibration or temperature. Neighbours are listed out to 3.33 Å, or to 1.22 times the nearest one's distance if that is more.", "known_errors": "These segregation energies haven't been checked against measurements. Wider or longer cells, or denser k-meshes, moved the energies of ten substitutional solutes in nonmagnetic elemental metals by 0.005 eV (5%) on average, and at most by 0.02. Larger cells weren't tried in compounds. A search with three times the starts and no symmetry changed one of 13 cases drawn at random, none of them an interstitial, by over 0.01 eV. That was Ni in TiN, by 0.06, which can leave its site in several directions. A metal's expansion is an estimate, corrected by the finer mesh's stress and a guessed stiffness, and can differ by 0.05 Å from its relaxed structure's.", "segregation_energy_on_the_site_nearest_the_fault's_middle_eV": {"r2SCAN": -0.105, "PBEsol": -0.125, "RPBE": -0.117}, "agreement": "The methods agree on the sign. They span 0.02, or 17% of their mean size.", "sites": [{"height_ang": -1.21, "segregation_energy_eV": {"r2SCAN": -0.105, "PBEsol": -0.125, "RPBE": -0.117}, "r2SCAN": {"without_the_guest": {"neighbours_ang": "2 Mo at 2.723, 4 Mo at 2.729, 2 Mo at 2.787, 2 Mo at 3.145, 2 Mo at 3.151", "bader_charge_e": -0.01}, "neighbours_ang": "2 Mo at 2.675, 2 Mo at 2.701, 2 Mo at 2.730, 2 Mo at 2.787, 2 Mo at 3.109, 2 Mo at 3.131", "move_off_the_site_ang": 0.06, "bader_charge_e": -0.78, "segregation_on_the_coarser_mesh_eV": -0.104}}, {"height_ang": -3.44, "segregation_energy_eV": {"r2SCAN": -0.053, "PBEsol": -0.056, "RPBE": -0.053}, "r2SCAN": {"without_the_guest": {"neighbours_ang": "4 Mo at 2.723, 4 Mo at 2.729, 4 Mo at 3.146, 2 Mo at 3.151", "bader_charge_e": 0.0}, "neighbours_ang": "3 Mo at 2.719, 5 Mo at 2.725, 2 Mo at 3.131, 4 Mo at 3.138", "move_off_the_site_ang": 0.0, "bader_charge_e": -0.81, "segregation_on_the_coarser_mesh_eV": -0.049}}, {"height_ang": -5.66, "segregation_energy_eV": {"r2SCAN": -0.012}, "r2SCAN": {"without_the_guest": {"neighbours_ang": "2 Mo at 2.723, 6 Mo at 2.729, 2 Mo at 3.146, 4 Mo at 3.152", "bader_charge_e": 0.0}, "neighbours_ang": "2 Mo at 2.719, 6 Mo at 2.726, 4 Mo at 3.138, 2 Mo at 3.143", "move_off_the_site_ang": 0.0, "bader_charge_e": -0.82, "segregation_on_the_coarser_mesh_eV": -0.009}}, {"height_ang": -7.89, "segregation_energy_eV": {"r2SCAN": -0.005}, "r2SCAN": {"without_the_guest": {"neighbours_ang": "8 Mo at 2.729, 6 Mo at 3.151", "bader_charge_e": 0.0}, "neighbours_ang": "8 Mo at 2.725, 6 Mo at 3.141", "move_off_the_site_ang": 0.0, "bader_charge_e": -0.83, "segregation_on_the_coarser_mesh_eV": -0.004}}, {"height_ang": -10.11, "role": "the reference", "stands_at_eV": 0.0, "r2SCAN": {"without_the_guest": {"neighbours_ang": "8 Mo at 2.729, 6 Mo at 3.151", "bader_charge_e": 0.0}, "neighbours_ang": "8 Mo at 2.725, 6 Mo at 3.141", "move_off_the_site_ang": 0.0, "bader_charge_e": -0.83}}], "change_in_the_fault's_energy_for_each_percent_of_those_sites_mJ_per_m2": {"about": "It's an estimate for dilute guests spread at random, with no segregation. One part sums the energies on the 6 atomic planes of Mo nearest the fault, and is uncertain by about 0.7, from the reference alone. The other is from the fault's own stress, as each per cent changes the lattice by −0.019%, taken as alike along all axes.", "r2SCAN": -8.2, "its_parts": {"from_the_sites": -7.8, "from_the_lattice": -0.4}}, "relaxation_volume_at_the_reference_from_the_cell's_pressure_r2SCAN_ang3": -0.9, "clean_fault_r2SCAN": {"energy_mJ_per_m2": 1555, "expansion_along_the_normal_ang": 0.18, "volume_for_each_site_ang3": 15.77}, "perfect_crystal_r2SCAN": {"space_group": "Im-3m (229)", "unstrained_cell_to_which_the_indices_refer": {"a_ang": 3.151, "b_ang": 3.151, "c_ang": 3.151, "alpha": 90.0, "beta": 90.0, "gamma": 90.0}, "bulk_modulus_at_fixed_shape_and_sites_GPa": 272}, "structures_r2SCAN": {"about": "The atoms are those nearest the guest, in Å from it, with z along the fault's normal.", "cell_ang": [[7.277, -5.145, 0.0], [1.819, 10.291, 0.0], [0.455, -1.286, 22.457]], "at_a_height_of_-1.21_ang": ["Re 0.000 0.000 0.000", "Mo -0.910 -1.285 -2.163", "Mo 0.911 1.284 -2.163", "Mo -0.899 2.544 0.072", "Mo 0.900 -2.547 0.072", "Mo 2.730 -0.003 0.046", "Mo -2.730 0.000 0.046", "Mo -1.351 0.012 2.438", "Mo 1.351 -0.013 2.439", "Mo -1.820 1.287 -2.166", "Mo 1.821 -1.288 -2.165", "Mo -1.812 -2.552 0.062", "Mo 1.814 2.553 0.061", "Mo 0.456 2.592 2.502", "Mo -0.455 -2.594 2.502", "Mo -2.275 2.577 2.490", "Mo 2.276 -2.577 2.489", "Mo 0.001 -0.001 -4.387", "Mo 0.003 3.855 -2.161", "Mo -0.003 -3.856 -2.162", "Mo 3.640 1.286 -2.163", "Mo -3.640 -1.286 -2.163", "Mo 3.640 -2.573 0.059", "Mo 4.088 0.006 2.480", "Mo 3.180 2.571 2.489", "Mo -3.179 -2.573 2.488", "Mo 0.451 -1.282 4.692", "Mo -0.451 1.281 4.693"], "at_the_reference": ["Re 0.000 0.000 0.000", "Mo -0.908 -1.284 2.223", "Mo 0.908 1.285 2.223", "Mo -0.908 2.570 -0.001", "Mo 0.908 -2.570 0.000", "Mo 2.726 0.001 -0.001", "Mo 0.908 1.285 -2.226", "Mo -0.908 -1.284 -2.226", "Mo -2.726 0.000 -0.001", "Mo -1.814 1.283 2.219", "Mo 1.814 -1.283 2.219", "Mo 1.813 2.564 -0.001", "Mo -1.813 -2.564 -0.001", "Mo 1.814 -1.283 -2.222", "Mo -1.814 1.283 -2.222", "Mo 0.000 0.000 4.454", "Mo 0.000 0.000 -4.454", "Mo 3.637 1.287 2.225", "Mo 0.000 3.858 2.225", "Mo 0.000 -3.858 2.225", "Mo -3.637 -1.286 2.225", "Mo -3.637 -1.286 -2.229", "Mo 0.000 -3.858 -2.229", "Mo 0.000 3.858 -2.229", "Mo 3.637 1.287 -2.229", "Mo 3.638 -2.572 -0.001"]}, "run_times": ["r²SCAN relaxation of the perfect crystal, in the DFT code (1 atoms): 13 s on 8 vCPUs (AMD EPYC).", "r²SCAN single points of the perfect crystal, in the DFT code (10 atoms): 82 s on 8 vCPUs (AMD EPYC).", "r²SCAN relaxations and single points along a slip, in the DFT code (10 atoms): 1,217 s on 16 vCPUs (AMD EPYC).", "a search of a guest's sites and forms on the learned potential PET-MAD (120 atoms): 30 s on 16 vCPUs (Intel Xeon).", "r²SCAN runs of the wide cell without a guest, in the DFT code, 2 runs (120 atoms): 213 to 1,211 s each on 16 vCPUs (AMD EPYC).", "r²SCAN relaxation and single point of a guest at one site, in the DFT code, 5 runs (120 atoms): 1,251 to 1,391 s each on 16 vCPUs (AMD EPYC).", "PBEsol search for the perfect crystal's volume, in the DFT code (1 atoms): 5 s on 8 vCPUs (AMD EPYC).", "PBEsol single points on r²SCAN's structures, in the DFT code, 3 runs (120 atoms): 394 to 584 s each on 16 vCPUs (AMD EPYC).", "RPBE search for the perfect crystal's volume, in the DFT code (1 atoms): 6 s on 8 vCPUs (AMD EPYC).", "RPBE single points on r²SCAN's structures, in the DFT code, 3 runs (120 atoms): 459 to 542 s each on 16 vCPUs (AMD EPYC)."]}